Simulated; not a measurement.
{"formula": "CaCu4Al", "space_group": "Cmmm", "property": "Bader charges", "method": {"name": "r²SCAN, with Bader's analysis of the density", "program": "our DFT code", "known_error": "In our tests on over 100 crystals, our DFT code's and VASP's mean charges of an element differed by 0.01 e in the median, and by about 0.3 e at most, in perchlorates, where our DFT code's match a calculation with all the electrons."}, "notes": ["Sites are numbered by element in the order of the structure's list, and are given only where an element's atoms differ by 0.05 e or more.", "A Bader charge is not an oxidation state: in a salt it's usually smaller, and in an alloy it also counts how the atoms share the space.", "Our own script averages the atoms' charges, and gives any maximum of the density on a bond between two like atoms of a non-metal or metalloid to those atoms.", "Electrons between the atoms, as in an electride, count as an atom's unless the density has a maximum there."], "values": {"mean_charges_e": {"Ca": 1.38, "Cu": -0.66, "Al": 1.24}, "charges_of_unlike_sites_e": {"Cu1": -0.6, "Cu2": -0.71}, "mean_basin_volumes_Å3": {"Ca": 13.2, "Cu": 17.0, "Al": 10.9}}, "structure": {"cell": {"a": 5.171, "b": 8.774, "c": 4.065}, "sites": [["Ca", "2a", 0, 0, 0], ["Cu", "4f", 0.25, 0.25, 0.5], ["Cu", "4i", 0, 0.3346, 0], ["Al", "2c", 0.5, 0, 0.5]], "relaxed_in": "r²SCAN", "starting_structure": "a guess, made by putting other elements into another crystal's structure, and relaxing or resizing it with learned potentials"}, "ground_state": {"method": "r²SCAN", "program": "our DFT code", "energy_above_hull_meV_per_atom": 0, "magnetic_order": "none"}, "run_times": {"this_property": ["Our DFT code, r²SCAN single point with Bader charges (6 atoms, 1,000 k-points): 28 s on 4 vCPUs (AMD EPYC)."]}}